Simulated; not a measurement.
{"formula": "AgScSi2O6", "space_group": "C2/c", "property": "effective masses", "method": {"name": "r²SCAN without spin–orbit coupling or phonons, as the bare bands' conductivity masses, averaged over each edge's carriers at 300 K", "program": "The DFT code and BoltzTraP2 26.3.1", "known_error": "We have no test on bands as narrow as its holes', whose masses depend strongly on the functional, and whose real carriers often hop as small polarons, while in our tests the electrons' masses of 12 semiconductors were 8% off HSE06's."}, "notes": ["A carrier's mass is the harmonic mean over directions.", "The distance to the next band is the least at one k-point, among the states within 0.1 eV of the edge.", "Coordinates of k are in the reciprocal axes of the conventional cell.", "The remaining notes are on the crystal's structure and ground state.", "r²SCAN puts Cu's and Ag's filled d levels too high, so such a compound's gap is typically 0.8 to 1.5 eV too narrow, and can close."], "caution": "Some of these results are doubtful; see the notes after them.", "values": {"electron_mass_mₑ": 0.51, "electron_masses_by_direction_mₑ": {"at 28° from [101]": 0.45, "at 6° from [10−1]": 0.53, "along b": 0.55}, "electron_density_of_states_mass_mₑ": 0.5, "effective_density_of_conduction_states_at_300_K_per_cm3": 8.8e+18, "conduction_bottom_at": "Γ", "distance_to_the_next_conduction_band_eV": 1.14, "hole_mass_mₑ": 6.5, "hole_masses_by_direction_mₑ": {"at 21° from the normal to the ab plane": 2.8, "at 3° from [10−1]": 16, "along b": 24}, "hole_density_of_states_mass_mₑ": 8.4, "effective_density_of_valence_states_at_300_K_per_cm3": 6.1e+20, "valence_top_at": "zone-boundary point k = (1, 0, 0)", "distance_to_the_next_valence_band_eV": 0.0}, "structure": {"cell": {"a": 9.918, "b": 9.191, "c": 5.36, "beta": 106.77}, "sites": [["Ag", "4e", 0, 0.2037, 0.25], ["Sc", "4e", 0, 0.6081, 0.25], ["Si", "8f", 0.2095, 0.0848, 0.7636], ["O", "8f", 0.1195, 0.4293, 0.1404], ["O", "8f", 0.1447, 0.2454, 0.7072], ["O", "8f", 0.1505, 0.0075, 0.989]], "relaxed_in": "r²SCAN", "starting_structure": "a guess, made by putting other elements into another crystal's structure, and relaxing or resizing it with learned potentials"}, "ground_state": {"method": "r²SCAN", "program": "dft", "energy_above_hull_meV_per_atom": 6, "magnetic_order": "none"}, "notes_on_the_results": {"notes": ["A check of the slopes at some points suggests that the interpolation makes the holes about 8% too heavy."]}, "run_times": {"this_property": ["r²SCAN single point with band energies, 5 runs (20 atoms, 45 k-points): from 9 s (bands at 76 k-points) to 18 s (bands at 320 k-points) on 16 vCPUs (AMD EPYC), summing to 61 s.", "BoltzTraP2, band interpolation and Boltzmann transport (20 atoms, 5 bands, 503 irreducible k-points): 8 s on 4 vCPUs (AMD EPYC).", "Together these used 17 vCPU-minutes."]}}